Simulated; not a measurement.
{"series": "Wet etching by H₂O₂ with NH₃, as an oxidant, with 3 further water molecules: Si–SiH₃, with H or SiH₃ on the centre", "what_changes": "the number of SiH₃ groups on the centre", "about": "These values are gathered from the members' own records, and the series may have further members that aren't given here. A pair of members is compared in the methods that have both. The methods disagree on it if two put it in opposite orders, each by more than any stated margin, and it's otherwise too close to tell if one is within that margin. Signs are counted likewise. A percentage is null where the mean size is within the margin. Agreement between methods doesn't show that they're right.", "quantities": [{"quantity": "the free-energy barrier at 25 °C, in kJ/mol, as the largest rise from the separate reactants, their complex or an intermediate", "methods_and_checks": ["Each cluster is a free molecule, whose name gives the bond that breaks after a dash, or as atoms 1 and 2 of its SMILES, and one step's rate isn't a film's etch rate. The functionals' values are def2-TZVPD single points by PySCF 2.15.1, in SMD water unless another continuum is named, on B3LYP-D4's structures, which a learned potential proposed, and with B3LYP-D4's vibrations. Any CCSD(T) is Psi4 1.11's DLPNO, with MP2's correction to the basis limit and ωB97M-V's solvation. The separate reactants are the cluster alone, and the etchant with its waters, each at 1 mol/L but for water, which is pure. Every method's barrier is along the path whose top is the lowest found by ωB97M-V, though it may start from a minimum beside that path, and every method's highest free energy is on that same path, which needn't be the lowest by the other methods. These calculations missed their check against measurements. ωB97M-V's barriers are 13 kJ/mol (17%) off on average for molecules in water, and order 49 of 53 clearly different pairs rightly, but its differences are about as far off as the measured ones are large. Against films' etch rates it's 27 kJ/mol (30%) off for Si, Ge and their compounds, and 44 (54%) too low for metals' oxides. It orders only 24 of 35 clear pairs of films rightly, and wrongly makes nitride faster than silica in dilute HF, and Ge slower than Si in H₂O₂.", "In our oxidations by peroxides, ωB97M-V is on average 14 kJ/mol (about 12% of the barrier) above CCSD(T) at 100 highest saddles whose O–O is over 1.7 Å, by up to 49, but on average level with it at 292 shorter ones. So a barrier with a long O–O is probably too high, and its choice between two mechanisms with unlike O–O lengths is unreliable.", "The products' complex is the lowest oxidised form that was found, which may lie further steps beyond the last saddle.", "The etchant's parts start together, and the cost of bringing them together from a dilute bath is left out."], "members": [{"member": "SiH₃–SiH₃", "note": "Oxidation in several steps. Its zero leaves out the coming together of NH₃ and H₂O₂ from a dilute bath, whose free energy is +3 kJ/mol by ωB97M-V at 1 mol/L, from three waters round each.", "ωB97M-V": 86.2, "PBE0-D3(BJ)": 76.7, "r²SCAN-D4": 54.3, "LC-ωPBE-D3(BJ)": 108.8, "CCSD(T)": 81.6, "ωB97M-V in C-PCM": 87.3}, {"member": "SiH₂(SiH₃)–SiH₃", "note": "Oxidation in several steps. Its zero leaves out the coming together of NH₃ and H₂O₂ from a dilute bath, whose free energy is +3 kJ/mol by ωB97M-V at 1 mol/L, from three waters round each.", "ωB97M-V": 86.0, "PBE0-D3(BJ)": 79.0, "LC-ωPBE-D3(BJ)": 106.4, "CCSD(T)": 85.4, "ωB97M-V in C-PCM": 90.6}, {"member": "SiH(SiH₃)₂–SiH₃", "note": "Oxidation in several steps. Its zero leaves out the coming together of NH₃ and H₂O₂ from a dilute bath, whose free energy is +3 kJ/mol by ωB97M-V at 1 mol/L, from three waters round each.", "ωB97M-V": 87.3, "PBE0-D3(BJ)": 77.0, "r²SCAN-D4": 51.4, "LC-ωPBE-D3(BJ)": 114.4, "ωB97M-V in C-PCM": 94.0}, {"member": "Si(SiH₃)₃–SiH₃", "note": "Oxidation in several steps. Its zero leaves out the coming together of NH₃ and H₂O₂ from a dilute bath, whose free energy is +3 kJ/mol by ωB97M-V at 1 mol/L, from three waters round each. Its record lists a doubt.", "ωB97M-V": 76.2, "PBE0-D3(BJ)": 68.6, "r²SCAN-D4": 59.4, "LC-ωPBE-D3(BJ)": 98.8, "ωB97M-V in C-PCM": 81.6}]}, {"quantity": "the path's highest free energy above the separate reactants at 25 °C, in kJ/mol", "methods_and_checks": ["Each cluster is a free molecule, whose name gives the bond that breaks after a dash, or as atoms 1 and 2 of its SMILES, and one step's rate isn't a film's etch rate. The functionals' values are def2-TZVPD single points by PySCF 2.15.1, in SMD water unless another continuum is named, on B3LYP-D4's structures, which a learned potential proposed, and with B3LYP-D4's vibrations. Any CCSD(T) is Psi4 1.11's DLPNO, with MP2's correction to the basis limit and ωB97M-V's solvation. The separate reactants are the cluster alone, and the etchant with its waters, each at 1 mol/L but for water, which is pure. Every method's barrier is along the path whose top is the lowest found by ωB97M-V, though it may start from a minimum beside that path, and every method's highest free energy is on that same path, which needn't be the lowest by the other methods. These calculations missed their check against measurements. ωB97M-V's barriers are 13 kJ/mol (17%) off on average for molecules in water, and order 49 of 53 clearly different pairs rightly, but its differences are about as far off as the measured ones are large. Against films' etch rates it's 27 kJ/mol (30%) off for Si, Ge and their compounds, and 44 (54%) too low for metals' oxides. It orders only 24 of 35 clear pairs of films rightly, and wrongly makes nitride faster than silica in dilute HF, and Ge slower than Si in H₂O₂.", "In our oxidations by peroxides, ωB97M-V is on average 14 kJ/mol (about 12% of the barrier) above CCSD(T) at 100 highest saddles whose O–O is over 1.7 Å, by up to 49, but on average level with it at 292 shorter ones. So a barrier with a long O–O is probably too high, and its choice between two mechanisms with unlike O–O lengths is unreliable.", "The products' complex is the lowest oxidised form that was found, which may lie further steps beyond the last saddle.", "The etchant's parts start together, and the cost of bringing them together from a dilute bath is left out."], "members": [{"member": "SiH₃–SiH₃", "ωB97M-V": 86.2, "PBE0-D3(BJ)": 76.7, "r²SCAN-D4": 54.3, "LC-ωPBE-D3(BJ)": 108.8, "CCSD(T)": 81.6, "ωB97M-V in C-PCM": 87.3}, {"member": "SiH₂(SiH₃)–SiH₃", "ωB97M-V": 86.0, "PBE0-D3(BJ)": 79.0, "LC-ωPBE-D3(BJ)": 106.4, "CCSD(T)": 85.4, "ωB97M-V in C-PCM": 90.6}, {"member": "SiH(SiH₃)₂–SiH₃", "ωB97M-V": 87.3, "PBE0-D3(BJ)": 77.0, "r²SCAN-D4": 51.4, "LC-ωPBE-D3(BJ)": 114.4, "ωB97M-V in C-PCM": 94.0}, {"member": "Si(SiH₃)₃–SiH₃", "ωB97M-V": 76.2, "PBE0-D3(BJ)": 68.6, "r²SCAN-D4": 59.4, "LC-ωPBE-D3(BJ)": 98.8, "ωB97M-V in C-PCM": 81.6}]}]}